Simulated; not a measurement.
{"formula": "SrCa4Cu2N4", "space_group": "P4/ncc", "property": "band gap", "method": {"name": "HSE06, without phonons or spin–orbit coupling, but for the values that name the coupling", "program": "dft", "known_error": "In our tests on 80 compounds of Cu or Ag, HSE06 missed the measured gap by 0.35 eV on average, and was usually too narrow."}, "notes": ["HSE06's band edges were sought on its k-mesh, at points where the ground state's bands lie at or near their edges, and where its own levels pointed to a narrower gap. So a place that symmetry doesn't fix is usually taken from those bands, and is only rough.", "Coordinates of k are in the reciprocal axes of the conventional cell."], "values": {"band_gap_eV": 1.18, "gap_type": "indirect", "valence_top_at": "near k = (0.4, 0, 0)", "conduction_bottom_at": "Γ", "least_direct_gap_eV": 1.23, "least_direct_gap_at": "Γ", "band_gap_with_spin_orbit_eV": 1.18}, "structure": {"origin_choice": 2, "cell": {"a": 8.096, "c": 12.375}, "sites": [["Sr", "4c", 0.25, 0.25, 0.1468], ["Ca", "16g", 0.0809, 0.6321, 0.0888], ["Cu", "8f", 0.094, 0.906, 0.25], ["N", "16g", 0.0606, 0.6306, 0.8956]], "relaxed_in": "r²SCAN", "starting_structure": "a guess, made by putting other elements into another crystal's structure, and relaxing or resizing it with learned potentials"}, "ground_state": {"method": "r²SCAN", "program": "dft", "energy_above_hull_meV_per_atom": 0, "band_gap_eV": 0.47, "magnetic_order": "none"}, "notes_on_the_results": {"notes": ["Spin–orbit coupling doesn't change the gap in r²SCAN on this structure, and so is taken not to change HSE06's."]}, "run_times": {"this_property": ["HSE06 single point with band energies (44 atoms, 18 k-points, bands at 5 k-points): 88 s on 32 vCPUs (AMD EPYC).", "r²SCAN+SOC single point with band energies (44 atoms, 36 k-points, with a search for the band edges over many further k-points): 88 s on 16 vCPUs (AMD EPYC).", "Together these used 70 vCPU-minutes.", "Of these, the runs added for a study of the band edges with spin–orbit coupling (methods run: r²SCAN+SOC) used 23 vCPU-minutes.", "A calculation may also rest on runs that weren't added for it."]}}